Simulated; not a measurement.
{"material": "amorphous Si₇₃Y₂₇ oxynitride with 25% N", "family": "silicate, aluminate and oxynitride glasses", "design": {"Al": 0, "Mg": 0, "Sr": 0, "La": 0, "Y": 27, "Sc": 0, "Ta": 0, "Ti": 0, "nitrogen": 25}, "nominal_atomic_percent": {"Si": 27.47, "Y": 10.16, "O": 46.78, "N": 15.59}, "method": "One small cell of this glass, which a learned potential quenched from the melt. r²SCAN in the DFT code relaxed the atoms without spin, in a cell whose volume the potential had set, and HSE06 was run on the result. A gap lies between a cell's highest filled and lowest empty levels at Γ, so tail and defect states count. The formation energy is from the elements' crystals and O₂ and N₂ molecules, with no correction. The quench is many orders of magnitude faster than any real melt's, and the glass has no hydrogen or pores, so a deposited film may be denser or lighter. This composition may crystallise, unmix or lose nitrogen when it is really melted.", "check_against_measurements": "None of these values has been checked against measurements.", "atoms_in_the_cell": {"N": 12, "O": 36, "Si": 21, "Y": 8}, "shows_crystalline_order": false, "formation_energy_ev_per_atom": -2.656, "r2scan_gap_ev": 3.79, "hse06_gap_ev": 4.732, "relaxation": {"converged": true, "steps": 8, "energy_change_ev": -0.098, "largest_force_left_ev_per_angstrom": 0.031}, "structure_from_the_learned_potential": {"cubic_cell_side_angstrom": 10.051, "positions_angstrom": {"N": [[5.431, 7.683, 7.906], [7.563, 6.389, 1.158], [0.241, 5.953, 9.714], [3.144, 1.689, 5.508], [4.994, 6.525, 2.457], [8.13, 6.981, 3.816], [1.406, 9.625, 2.007], [9.727, 0.373, 9.884], [9.03, 1.064, 2.411], [7.47, 9.376, 8.505], [3.342, 2.977, 8.074], [3.724, 3.63, 3.334]], "O": [[1.432, 0.902, 7.657], [7.06, 1.416, 9.989], [1.161, 8.888, 5.619], [5.144, 5.058, 7.695], [0.212, 1.067, 4.833], [5.762, 1.851, 2.791], [2.499, 4.461, 0.289], [5.958, 4.145, 1.744], [5.132, 9.46, 5.751], [5.746, 2.864, 6.586], [6.433, 8.703, 2.298], [2.226, 7.08, 1.117], [9.006, 8.513, 1.688], [3.566, 4.345, 5.766], [8.578, 1.651, 7.758], [7.81, 0.632, 4.976], [1.288, 3.64, 4.507], [0.648, 7.142, 7.305], [8.172, 4.162, 9.803], [8.168, 6.608, 8.327], [2.986, 6.407, 8.755], [9.392, 4.601, 2.001], [7.645, 5.256, 5.748], [8.37, 3.009, 4.037], [4.034, 0.477, 7.943], [3.759, 8.561, 3.557], [5.572, 6.869, 5.286], [7.691, 7.942, 6.278], [5.242, 5.932, 9.994], [1.428, 6.374, 4.769], [3.269, 7.425, 6.207], [9.699, 4.697, 7.268], [4.101, 8.905, 1.058], [1.851, 1.911, 10.005], [2.098, 9.276, 9.539], [4.236, 2.523, 0.703]], "Si": [[7.793, 7.659, 2.331], [7.256, 6.718, 5.189], [8.903, 1.465, 4.029], [7.221, 7.874, 7.87], [1.241, 0.6, 9.281], [5.974, 5.763, 1.353], [8.237, 0.721, 9.077], [4.449, 3.761, 7.03], [2.978, 1.46, 7.225], [9.816, 9.919, 1.556], [4.779, 3.02, 2.217], [2.39, 8.716, 1.004], [9.747, 6.065, 8.086], [2.802, 3.204, 4.704], [4.611, 6.308, 8.602], [8.909, 5.36, 0.638], [4.825, 8.004, 6.268], [4.862, 8.188, 2.42], [3.001, 3.024, 9.773], [1.955, 5.96, 9.997], [1.601, 7.398, 5.997]], "Y": [[9.584, 4.901, 4.258], [2.088, 0.039, 4.115], [7.748, 3.805, 7.547], [9.324, 9.937, 6.427], [5.383, 10.006, 9.421], [7.845, 2.788, 1.645], [5.708, 1.286, 4.965], [3.613, 5.977, 4.102]]}}, "structure_relaxed_by_dft": {"cubic_cell_side_angstrom": 10.051, "positions_angstrom": {"N": [[5.428, 7.666, 7.934], [7.547, 6.397, 1.145], [0.228, 5.949, 9.692], [3.183, 1.7, 5.539], [4.972, 6.534, 2.447], [8.107, 7.022, 3.793], [1.398, 9.613, 2.008], [9.734, 0.392, 9.878], [9.032, 1.06, 2.401], [7.473, 9.343, 8.555], [3.35, 2.982, 8.1], [3.755, 3.627, 3.385]], "O": [[1.447, 0.906, 7.668], [7.08, 1.412, 9.983], [1.141, 8.889, 5.587], [5.157, 5.059, 7.68], [0.214, 1.064, 4.825], [5.748, 1.825, 2.783], [2.451, 4.449, 0.322], [5.995, 4.154, 1.816], [5.156, 9.468, 5.791], [5.748, 2.882, 6.584], [6.408, 8.723, 2.231], [2.2, 7.063, 1.105], [9.0, 8.509, 1.634], [3.536, 4.361, 5.807], [8.559, 1.618, 7.736], [7.816, 0.65, 4.954], [1.294, 3.62, 4.507], [0.625, 7.148, 7.27], [8.158, 4.17, 9.781], [8.161, 6.575, 8.288], [2.986, 6.366, 8.758], [9.38, 4.619, 1.975], [7.659, 5.281, 5.723], [8.393, 3.012, 4.008], [4.045, 0.476, 7.993], [3.785, 8.609, 3.561], [5.558, 6.883, 5.294], [7.664, 7.969, 6.281], [5.218, 5.835, 10.003], [1.449, 6.374, 4.762], [3.263, 7.453, 6.215], [9.712, 4.683, 7.253], [4.07, 8.895, 1.052], [1.907, 1.873, 10.037], [2.071, 9.242, 9.527], [4.248, 2.587, 0.731]], "Si": [[7.78, 7.689, 2.298], [7.256, 6.742, 5.172], [8.921, 1.472, 4.008], [7.22, 7.863, 7.88], [1.256, 0.598, 9.283], [5.972, 5.748, 1.369], [8.246, 0.711, 9.071], [4.447, 3.761, 7.036], [2.995, 1.454, 7.25], [9.811, 9.917, 1.546], [4.803, 3.034, 2.246], [2.367, 8.699, 0.989], [9.751, 6.056, 8.063], [2.806, 3.212, 4.743], [4.617, 6.28, 8.617], [8.888, 5.369, 0.616], [4.822, 8.021, 6.29], [4.852, 8.199, 2.411], [3.005, 3.032, 9.798], [1.934, 5.944, 9.992], [1.601, 7.404, 5.982]], "Y": [[9.588, 4.903, 4.236], [2.104, 0.048, 4.106], [7.758, 3.821, 7.549], [9.292, 9.924, 6.372], [5.397, 9.995, 9.489], [7.87, 2.787, 1.634], [5.707, 1.304, 4.976], [3.643, 5.969, 4.122]]}}, "run_times": ["a learned potential's quench at 7 K/ps in LAMMPS, 4 melts to a run, 4 runs (399 to 401 atoms): 4,854 to 5,860 s each on 4 vCPUs (AMD EPYC).", "a learned potential's quench of 6 small cells in LAMMPS (77 atoms): 257 s on 4 vCPUs (AMD EPYC).", "r²SCAN relaxation, 6 runs (77 to 80 atoms): 27 to 76 s each on 16 vCPUs (AMD EPYC).", "r²SCAN single point, 6 runs (77 to 80 atoms): 6 to 10 s each on 16 vCPUs (AMD EPYC).", "HSE06 single point, 6 runs (77 to 80 atoms): 12 to 27 s each on 16 vCPUs (AMD EPYC, Intel Xeon)."]}